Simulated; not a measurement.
{"material": "C2/m As₂Te₃(100) on P2₁2₁2₁ GeF₂(100)", "family": "junctions of semiconductors and insulators", "design": {"substrate": "GeF2", "film": "As2Te3", "fit": 1}, "method": "One abrupt interface between two stoichiometric slabs in vacuum, at 0 K, with the film strained to the substrate. Indices are on the axes of each space group's standard setting. Each crystal was relaxed beforehand in r²SCAN+rVV10 in VASP. The learned potential PET-MAD ranked its faces and endings, and with D3 chose the arrangement, and but for magnetic metals and some other magnets set the film's thinning and inner displacements and each slab's far face, which DFT holds as they are. r²SCAN+rVV10 in our DFT code (PAW, 480 eV, dipole correction) relaxed up to 6 Å on each side of the interface, and the same atoms of each slab alone, for up to three pairs of endings. The values are those of the pair with the highest work of separation less the cost of its two cuts, which is the potential's less what the bare slabs gain in DFT. Band edges are those of the unstrained bulk crystals in HSE06, plus any spin–orbit shift from r²SCAN in VASP, lined up by the atoms' potentials in each slab's middle, and followed to the interface along any field there.", "check_against_measurements": {"summary": "The valence offsets were compared with published measurements on 103 pairs, whatever face was measured, and the conduction offsets on 40, many of them derived from measured gaps. They were 0.91 and 0.93 eV off (root mean square). Half of the valence offsets were within 0.38 eV, but 19 missed by over 1 eV, and the worst by 3.9 eV. Sorted afterwards, those with a face that is said to be made neutral by a partly filled plane, or with a warning of a field, did no better than predicting no change, and those with a gap of over 6 eV were about 1.2 eV off. The work and the dipole are unchecked. About a fifth of the library was added after this comparison: most of its magnets, ordered alloys and semimetals, every crystal of over 24 atoms, and those with Pr, Nd or a noble gas.", "properties": {"valence offset": {"bar": "missed, with a mean error in a change of 0.92 eV, against a bar of 0.35 and 1.76 for predicting no change", "least_change_taken_as_resolved": "0.95 eV"}, "conduction offset": {"bar": "missed, with a mean error in a change of 0.70 eV, against a bar of 0.35 and 1.42 for predicting no change", "least_change_taken_as_resolved": "0.95 eV"}}}, "known_limit": "Our DFT code often warns that a k-mesh, which is shifted off Γ, lacks the crystal's symmetry. For 107 bulk crystals with that warning, the HSE06 gaps were within 0.1 eV of VASP's. Its effect on the slabs is untested.", "warnings": ["Spin–orbit coupling may close or invert As₂Te₃'s gap, which these edges don't allow for, so they may be out by a few tenths of an eV.", "Nothing tests how far the two crystals would react in time, or whether this interface could be grown. Other faces, endings or oxygen contents can give very different values."], "substrate": {"formula": "GeF2", "space_group": "P2_12_12_1", "lattice_lengths_A": [4.41, 5.09, 7.952], "face": "(100)", "cells_in_the_ending": 1, "outer_planes_before_relaxing": "Ge, F₂ at 0.9 Å, F₂ at 1.4 Å, Ge₂ at 2.2 Å", "on_the_relaxed_bare_face": "each element's outermost atom lies at a depth of 0.0 Å for Ge and 0.6 Å for F", "hse06_gap_eV": 5.14, "r2scan_rvv10_gap_without_spin_orbit_coupling_eV": 4.42, "spin_orbit_coupling_included": true, "bare_ionisation_energy_eV": 6.97, "bare_electron_affinity_eV": 1.83}, "film": {"formula": "As2Te3", "space_group": "C2/m", "lattice_lengths_A": [14.653, 4.022, 10.022], "face": "(100)", "cells_in_the_ending": 1, "outer_planes_before_relaxing": "Te, AsTe at 1.3 Å, AsTe at 2.6 Å", "on_the_relaxed_bare_face": "each element's outermost atom lies at a depth of 0.0 Å for Te and 1.2 Å for As", "note": "The lattice lengths are the unstrained crystal's, and the bare levels the strained film's.", "hse06_gap_eV": 0.67, "r2scan_rvv10_gap_without_spin_orbit_coupling_eV": 0.57, "spin_orbit_coupling_included": true, "bare_ionisation_energy_eV": 4.87, "bare_electron_affinity_eV": 4.2}, "fit": "2 cells of As₂Te₃(100) on 2 of GeF₂(100), with [010] along [001], in 81.0 Å² and 188 atoms; the film is strained by +1.6% and −1.1% in the plane and +0.2% along its normal", "values": {"valence_offset_eV": 2.03, "conduction_offset_eV": -2.44, "work_of_separation_J_per_m2": 0.16, "shortest_distance_across_A": 3.34, "interface_dipole_eV": -0.07, "alignment": "straddling (type I), with the lower conduction edge in As₂Te₃ and the higher valence edge in As₂Te₃"}, "standard_errors": {}, "definitions": {"valence_offset_eV": "The film's valence edge less the substrate's.", "conduction_offset_eV": "The film's conduction edge less the substrate's.", "work_of_separation_J_per_m2": "The energy to part the interface into two relaxed slabs, with the film still strained.", "shortest_distance_across_A": "The shortest distance between an atom of the substrate and one of the film.", "interface_dipole_eV": "How far joining raises the film's levels against the substrate's, from where a common vacuum level puts them."}, "search": ["the learned potential PET-MAD, with D3's dispersion, relaxed 32 placings, and has a work of separation of 0.16 J/m² for this one", "GeF₂ ends, before relaxing and in one cell of its face, in Ge, F₂ at 0.9 Å, F₂ at 1.4 Å, Ge₂ at 2.2 Å", "As₂Te₃ ends, before relaxing and in one cell of its face, in Te, AsTe at 1.3 Å, AsTe at 2.6 Å"], "other_endings": [], "bonding": "shortest distance across 3.34 Å (Te–F, the film's atom first); contacts within 1.17 times their covalent radii and 0.7 Å of both atoms' shortest: none", "structure": {"cell_A": [[0.0, 7.952, 0.0], [-10.181, 0.0, 0.0], [0.0, 0.0, 64.0]], "symbols": "Ge F F F F Ge Ge F F F F Ge Ge F F F F Ge Ge F F F F Ge Ge F F F F Ge Ge F F F F Ge Ge F F F F Ge Ge F F F F Ge Ge F F F F Ge Ge F F F F Ge Ge F F F F Ge Ge F F F F Ge Ge F F F F Ge Ge F F F F Ge Ge F F F F Ge Ge F F F F Ge Ge F F F F Ge Ge F F F F Ge Te As Te As Te Te As Te As Te Te As Te As Te Te As Te As Te Te As Te As Te Te As Te As Te Te As Te As Te Te As Te As Te Te As Te As Te Te As Te As Te Te As Te As Te Te As Te As Te Te As Te As Te Te As Te As Te Te As Te As Te Te As Te As Te", "substrate_atoms": 108, "positions_from_the_learned_potential_A": [[-2.44, 5.12, 6.55], [-3.82, 6.23, 7.18], [-0.55, 0.21, 7.57], [-3.03, 3.74, 7.57], [-1.28, 5.65, 8.01], [-5.06, 2.85, 8.76], [-10.16, 6.98, 8.74], [-3.81, 1.58, 9.45], [-2.05, 7.57, 9.9], [-4.55, 4.05, 10.05], [-1.26, 2.12, 10.21], [-2.53, 4.95, 11.19], [-2.54, 0.97, 11.02], [-3.74, 6.19, 11.91], [-0.46, 0.23, 12.16], [-3.02, 3.72, 12.5], [-1.2, 5.69, 12.63], [-5.05, 2.98, 13.4], [-0.04, 6.95, 13.45], [-3.9, 1.71, 14.21], [-2.07, 7.7, 14.35], [-4.62, 4.23, 14.7], [-1.35, 2.27, 14.84], [-2.58, 4.98, 15.6], [-2.51, 1.0, 15.65], [-3.74, 6.24, 16.42], [-0.47, 0.25, 16.55], [-3.02, 3.72, 16.91], [-1.2, 5.69, 17.04], [-5.05, 2.98, 17.81], [-0.04, 6.95, 17.86], [-3.9, 1.71, 18.62], [-2.07, 7.7, 18.76], [-4.62, 4.23, 19.11], [-1.35, 2.27, 19.25], [-2.58, 4.98, 20.01], [-2.51, 1.0, 20.06], [-3.74, 6.24, 20.83], [-0.44, 0.24, 21.02], [-2.99, 3.74, 21.29], [-1.18, 5.74, 21.54], [-5.1, 2.94, 22.5], [-10.14, 6.94, 22.29], [-3.79, 1.83, 23.32], [-1.98, 7.87, 23.5], [-4.6, 4.34, 23.56], [-1.25, 2.39, 24.03], [-2.57, 5.0, 24.61], [-2.48, 1.12, 24.77], [-3.85, 6.32, 25.36], [-0.34, 0.34, 25.92], [-3.08, 3.83, 25.84], [-1.28, 5.85, 26.14], [-10.08, 6.84, 26.9], [-7.53, 5.12, 6.55], [-8.91, 6.23, 7.18], [-5.64, 0.21, 7.57], [-8.12, 3.74, 7.57], [-6.37, 5.65, 8.01], [-10.15, 2.85, 8.76], [-5.07, 6.98, 8.74], [-8.9, 1.58, 9.45], [-7.14, 7.57, 9.9], [-9.64, 4.05, 10.05], [-6.35, 2.12, 10.21], [-7.62, 4.95, 11.19], [-7.63, 0.97, 11.02], [-8.83, 6.19, 11.91], [-5.55, 0.23, 12.16], [-8.11, 3.72, 12.5], [-6.29, 5.69, 12.63], [-10.14, 2.98, 13.4], [-5.13, 6.95, 13.45], [-8.99, 1.71, 14.21], [-7.16, 7.7, 14.35], [-9.71, 4.23, 14.7], [-6.44, 2.27, 14.84], [-7.68, 4.98, 15.6], [-7.6, 1.0, 15.65], [-8.83, 6.24, 16.42], [-5.56, 0.25, 16.55], [-8.11, 3.72, 16.91], [-6.29, 5.69, 17.04], [-10.14, 2.98, 17.81], [-5.13, 6.95, 17.86], [-8.99, 1.71, 18.62], [-7.16, 7.7, 18.76], [-9.71, 4.23, 19.11], [-6.44, 2.27, 19.25], [-7.68, 4.98, 20.01], [-7.6, 1.0, 20.06], [-8.83, 6.24, 20.83], [-5.53, 0.25, 21.03], [-8.09, 3.74, 21.3], [-6.28, 5.74, 21.55], [-10.17, 2.96, 22.48], [-5.06, 6.94, 22.29], [-8.85, 1.87, 23.36], [-7.05, 7.88, 23.52], [-9.73, 4.36, 23.55], [-6.3, 2.38, 24.09], [-7.65, 4.95, 24.69], [-7.59, 1.13, 24.79], [-8.88, 6.3, 25.46], [-5.51, 0.18, 26.31], [-8.24, 3.76, 25.86], [-6.35, 5.64, 26.21], [-4.92, 6.58, 26.97], [-0.31, 4.31, 57.45], [-1.69, 2.32, 56.24], [-7.15, 6.3, 56.02], [-8.83, 4.31, 54.89], [-4.06, 4.31, 54.61], [-0.56, 6.3, 53.88], [-5.92, 2.33, 53.58], [-7.61, 4.31, 52.44], [-2.84, 4.3, 52.28], [-4.23, 2.34, 51.07], [-10.03, 6.27, 50.09], [-1.24, 4.31, 48.86], [-6.63, 4.3, 48.69], [-8.32, 6.3, 47.58], [-3.45, 6.29, 47.31], [-0.02, 4.29, 46.52], [-5.34, 4.29, 46.26], [-7.02, 6.29, 45.15], [-2.24, 6.29, 44.97], [-3.63, 4.33, 43.75], [-9.43, 4.28, 42.77], [-0.63, 2.33, 41.54], [-6.03, 6.29, 41.37], [-7.71, 4.31, 40.27], [-2.85, 4.3, 40.0], [-9.6, 6.27, 39.21], [-4.74, 2.3, 38.95], [-6.42, 4.3, 37.84], [-1.64, 4.3, 37.65], [-3.03, 2.34, 36.43], [-8.83, 6.27, 35.46], [-0.03, 4.29, 34.23], [-5.46, 4.29, 34.07], [-7.14, 6.28, 32.93], [-2.31, 6.28, 32.65], [-9.0, 4.29, 31.9], [-4.2, 4.29, 31.63], [-5.9, 6.28, 30.5], [-1.17, 6.28, 30.28], [-2.54, 4.29, 29.07], [-0.31, 0.33, 57.45], [-1.69, 6.3, 56.24], [-7.15, 2.32, 56.02], [-8.83, 0.34, 54.89], [-4.06, 0.33, 54.61], [-0.56, 2.32, 53.88], [-5.92, 6.3, 53.58], [-7.61, 0.34, 52.44], [-2.84, 0.33, 52.28], [-4.23, 6.31, 51.07], [-10.03, 2.29, 50.09], [-1.24, 0.34, 48.86], [-6.63, 0.33, 48.69], [-8.32, 2.32, 47.58], [-3.45, 2.32, 47.31], [-0.02, 0.31, 46.52], [-5.34, 0.32, 46.26], [-7.02, 2.31, 45.15], [-2.24, 2.31, 44.97], [-3.63, 0.35, 43.75], [-9.43, 0.31, 42.77], [-0.63, 6.3, 41.54], [-6.03, 2.31, 41.37], [-7.71, 0.33, 40.27], [-2.85, 0.33, 40.0], [-9.6, 2.3, 39.21], [-4.74, 6.28, 38.95], [-6.42, 0.32, 37.84], [-1.64, 0.33, 37.65], [-3.03, 6.31, 36.43], [-8.83, 2.29, 35.46], [-0.03, 0.3, 34.23], [-5.45, 0.32, 34.07], [-7.13, 2.31, 32.93], [-2.32, 2.3, 32.64], [-8.99, 0.31, 31.9], [-4.21, 0.32, 31.64], [-5.87, 2.3, 30.49], [-1.16, 2.33, 30.28], [-2.52, 0.33, 29.06]], "relaxed_positions_A": [[-2.44, 5.12, 6.55], [-3.82, 6.23, 7.18], [-0.55, 0.21, 7.57], [-3.03, 3.74, 7.57], [-1.28, 5.65, 8.01], [-5.06, 2.85, 8.76], [-10.16, 6.98, 8.74], [-3.81, 1.58, 9.45], [-2.05, 7.57, 9.9], [-4.55, 4.05, 10.05], [-1.26, 2.12, 10.21], [-2.53, 4.95, 11.19], [-2.54, 0.97, 11.02], [-3.74, 6.19, 11.91], [-0.46, 0.23, 12.16], [-3.02, 3.72, 12.5], [-1.2, 5.69, 12.63], [-5.05, 2.98, 13.4], [-0.04, 6.95, 13.45], [-3.9, 1.71, 14.21], [-2.07, 7.7, 14.35], [-4.62, 4.23, 14.7], [-1.35, 2.27, 14.84], [-2.58, 4.98, 15.6], [-2.51, 1.0, 15.65], [-3.74, 6.24, 16.42], [-0.47, 0.25, 16.55], [-3.02, 3.72, 16.91], [-1.2, 5.69, 17.04], [-5.05, 2.98, 17.81], [-0.04, 6.95, 17.86], [-3.9, 1.71, 18.62], [-2.07, 7.7, 18.76], [-4.62, 4.23, 19.11], [-1.35, 2.27, 19.25], [-2.58, 4.98, 20.01], [-2.51, 1.0, 20.06], [-3.74, 6.24, 20.83], [-0.47, 0.25, 20.99], [-3.01, 3.73, 21.3], [-1.19, 5.71, 21.51], [-5.06, 2.94, 22.4], [-10.19, 6.95, 22.27], [-3.79, 1.8, 23.2], [-1.99, 7.82, 23.34], [-4.57, 4.31, 23.51], [-1.26, 2.35, 23.91], [-2.57, 4.92, 24.48], [-2.43, 1.07, 24.66], [-3.82, 6.26, 25.24], [-0.37, 0.29, 25.62], [-3.05, 3.76, 25.73], [-1.26, 5.81, 26.02], [-10.11, 6.87, 26.74], [-7.53, 5.12, 6.55], [-8.91, 6.23, 7.18], [-5.64, 0.21, 7.57], [-8.12, 3.74, 7.57], [-6.37, 5.65, 8.01], [-10.15, 2.85, 8.76], [-5.07, 6.98, 8.74], [-8.9, 1.58, 9.45], [-7.14, 7.57, 9.9], [-9.64, 4.05, 10.05], [-6.35, 2.12, 10.21], [-7.62, 4.95, 11.19], [-7.63, 0.97, 11.02], [-8.83, 6.19, 11.91], [-5.55, 0.23, 12.16], [-8.11, 3.72, 12.5], [-6.29, 5.69, 12.63], [-10.14, 2.98, 13.4], [-5.13, 6.95, 13.45], [-8.99, 1.71, 14.21], [-7.16, 7.7, 14.35], [-9.71, 4.23, 14.7], [-6.44, 2.27, 14.84], [-7.68, 4.98, 15.6], [-7.6, 1.0, 15.65], [-8.83, 6.24, 16.42], [-5.56, 0.25, 16.55], [-8.11, 3.72, 16.91], [-6.29, 5.69, 17.04], [-10.14, 2.98, 17.81], [-5.13, 6.95, 17.86], [-8.99, 1.71, 18.62], [-7.16, 7.7, 18.76], [-9.71, 4.23, 19.11], [-6.44, 2.27, 19.25], [-7.68, 4.98, 20.01], [-7.6, 1.0, 20.06], [-8.83, 6.24, 20.83], [-5.56, 0.25, 20.98], [-8.11, 3.73, 21.29], [-6.29, 5.71, 21.5], [-10.13, 2.97, 22.36], [-5.11, 6.95, 22.27], [-8.85, 1.85, 23.21], [-7.08, 7.84, 23.37], [-9.7, 4.34, 23.49], [-6.3, 2.34, 23.98], [-7.63, 4.92, 24.58], [-7.57, 1.1, 24.66], [-8.85, 6.27, 25.36], [-5.57, 0.13, 25.93], [-8.19, 3.71, 25.75], [-6.31, 5.55, 26.11], [-4.94, 6.62, 26.79], [-0.3, 4.35, 57.27], [-1.68, 2.37, 56.06], [-7.15, 6.34, 55.84], [-8.82, 4.36, 54.71], [-4.05, 4.35, 54.44], [-0.55, 6.34, 53.7], [-5.92, 2.37, 53.4], [-7.6, 4.35, 52.26], [-2.83, 4.34, 52.11], [-4.22, 2.38, 50.89], [-10.03, 6.31, 49.91], [-1.23, 4.36, 48.68], [-6.63, 4.34, 48.51], [-8.31, 6.34, 47.4], [-3.45, 6.33, 47.14], [-0.01, 4.33, 46.35], [-5.33, 4.33, 46.08], [-7.01, 6.33, 44.97], [-2.23, 6.33, 44.79], [-3.62, 4.37, 43.57], [-9.42, 4.32, 42.6], [-0.63, 2.37, 41.36], [-6.02, 6.33, 41.2], [-7.71, 4.35, 40.09], [-2.84, 4.35, 39.82], [-9.59, 6.32, 39.03], [-4.73, 2.35, 38.77], [-6.41, 4.34, 37.66], [-1.63, 4.34, 37.48], [-3.02, 2.38, 36.26], [-8.82, 6.31, 35.28], [-0.04, 4.33, 34.06], [-5.51, 4.33, 33.91], [-7.18, 6.31, 32.77], [-2.35, 6.32, 32.54], [-9.02, 4.33, 31.72], [-4.21, 4.32, 31.49], [-5.88, 6.32, 30.36], [-1.2, 6.31, 30.2], [-2.58, 4.32, 28.99], [-0.3, 0.38, 57.27], [-1.68, 6.34, 56.06], [-7.15, 2.37, 55.84], [-8.82, 0.38, 54.71], [-4.05, 0.37, 54.44], [-0.55, 2.36, 53.7], [-5.92, 6.35, 53.4], [-7.6, 0.38, 52.26], [-2.83, 0.37, 52.11], [-4.22, 6.36, 50.89], [-10.03, 2.34, 49.91], [-1.23, 0.38, 48.68], [-6.63, 0.37, 48.51], [-8.31, 2.36, 47.4], [-3.45, 2.36, 47.14], [-0.01, 0.35, 46.35], [-5.33, 0.36, 46.08], [-7.01, 2.35, 44.97], [-2.23, 2.35, 44.79], [-3.62, 0.39, 43.57], [-9.42, 0.35, 42.6], [-0.63, 6.34, 41.36], [-6.02, 2.36, 41.2], [-7.71, 0.37, 40.09], [-2.84, 0.37, 39.82], [-9.59, 2.34, 39.03], [-4.73, 6.32, 38.77], [-6.41, 0.36, 37.66], [-1.63, 0.37, 37.48], [-3.02, 6.36, 36.26], [-8.82, 2.34, 35.28], [-0.04, 0.34, 34.05], [-5.51, 0.36, 33.9], [-7.17, 2.35, 32.77], [-2.34, 2.34, 32.53], [-9.01, 0.35, 31.72], [-4.23, 0.36, 31.5], [-5.86, 2.34, 30.35], [-1.16, 2.35, 30.19], [-2.56, 0.38, 28.97]], "largest_force_eV_per_A": 0.126}, "run_times": ["structure search with the learned potential PET-MAD and D3 (188 atoms): 692 s on 16 vCPUs (AMD EPYC).", "r²SCAN+rVV10 potentials and edges of a bulk crystal in our DFT code, 2 runs (10 to 12 atoms): 6 s each on 16 vCPUs (AMD EPYC).", "HSE06 band edges of a bulk crystal in our DFT code, 2 runs (10 to 12 atoms): 11 to 19 s each on 16 vCPUs (AMD EPYC).", "r²SCAN+rVV10 relaxation of a slab in our DFT code, 3 runs (80 to 188 atoms): 66 to 1,107 s each on 16 vCPUs (AMD EPYC, Intel Xeon).", "r²SCAN+rVV10 single point of a slab in our DFT code, 3 runs (80 to 188 atoms): 53 to 394 s each on 16 vCPUs (AMD EPYC)."]}